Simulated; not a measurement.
{"formula": "Fr5HCl4", "space_group": "Immm", "property": "band gap", "method": {"name": "HSE06, without phonons or spin–orbit coupling, but for the values that name the coupling", "program": "dft", "known_error": "In our tests on 150 semiconductors to which it gave 1 to 4 eV, HSE06 missed the measured gap by 0.3 eV on average, and was up to about 1 eV too narrow in ionic ones."}, "notes": ["The change that spin–orbit coupling makes to the gap is from HSE06 made self-consistent with it.", "Coordinates of k are in the reciprocal axes of the conventional cell.", "The remaining notes are on the crystal's structure and ground state.", "Nearly all the compounds of Fr from which the hull is built are copies of like elements' compounds, so a missing competing phase is likelier than usual."], "structure": {"cell": {"a": 4.888, "b": 6.991, "c": 24.72}, "sites": [["Fr", "2a", 0, 0, 0], ["Fr", "4i", 0, 0, 0.2033], ["Fr", "4i", 0, 0, 0.4104], ["H", "2d", 0.5, 0, 0.5], ["Cl", "4j", 0.5, 0, 0.1007], ["Cl", "4j", 0.5, 0, 0.3065]], "relaxed_in": "r²SCAN+rVV10", "starting_structure": "a guess, made by putting other elements into another crystal's structure, with its cell estimated from like compounds, by learned potentials and a fit to DFT's volumes"}, "values": {"band_gap_eV": 3.65, "gap_type": "indirect", "valence_top_at": "zone-boundary point k = (0.5, 0.5, 0)", "conduction_bottom_at": "Γ", "least_direct_gap_eV": 4.17, "least_direct_gap_at": "Γ", "band_gap_with_spin_orbit_eV": 3.62, "least_direct_gap_with_spin_orbit_eV": 4.15}, "ground_state": {"method": "r²SCAN+rVV10", "program": "dft", "energy_above_hull_meV_per_atom": 45, "band_gap_eV": 2.99, "band_gap_with_spin_orbit_eV": 2.97, "magnetic_order": "none"}, "run_times": {"this_property": ["HSE06 single point with band energies (10 atoms, 25 k-points, bands at 5 k-points): 17 s on 32 vCPUs (Intel Xeon).", "HSE06 single point with band energies (10 atoms, 15 k-points, bands at 1 k-point): 7 s on 16 vCPUs (AMD EPYC).", "HSE06+SOC single point with band energies (10 atoms, 15 k-points, bands at 1 k-point): 19 min on 32 vCPUs (Intel Xeon).", "Together these used 10 vCPU-hours."]}}